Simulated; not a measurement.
{"property": "energy of slip along a plane", "host": "Ga2O3", "host_structure": "β-phase", "slip": "slip by [0 0 1] on (1 0 0)", "series": ["The slip by [0 0 1] on (1 0 0) in β-phase crystals", "Slip in β-phase Ga2O3"], "definition": "It's the generalised stacking-fault energy: the excess over the perfect crystal, for each unit of area, as the crystal above a plane slips on that below. Its highest value is the unstable fault energy, and isn't a dislocation's Peierls barrier. On the straight path the atoms and the cell relax only along the normal. No atom relaxes along the vector, and the plane keeps its smallest cell, so a lower route may exist. This slip was chosen for its wide gap and short vector, and needn't be one that the crystal uses. Where the plane has unlike gaps between its layers of atoms, the curve is for one of them, which the structure shows.", "method": "r²SCAN, with plane waves and PAW, in a leaning periodic cell of 40 atoms with no vacuum, and one slip plane in its 24 Å. The learned potential PET-MAD mapped 187 shifts, up to 2.0 Å to either side of the straight path, in each of 3 gaps between atomic planes, and chose the gap. It found no route over 4% lower, and r²SCAN's top fell by under 2% when it was shaken and freed sideways. The plane waves faded out smoothly about a cutoff of 540 eV, with Gaussian smearing of 0.05 eV, and energies are taken to zero width. It was relaxed on 9×5×1 k-points, and its energy is on 15×8×1. The DFT code's search for lower electronic states ran on each final structure, and included magnetic ones. HSE06, PBEsol and LDA repeated the highest points as single points on r²SCAN's structures, at 510, 510 and 510 eV. The structures were scaled by 1.002 for PBEsol and 0.992 for LDA, which brings the pure host to that functional's own volume. HSE06 took the coarser mesh, and its energies add r²SCAN's change from that to the finer one. There is no spin–orbit coupling, and no vibration or temperature. Neighbours are listed out to 2.24 Å, or to 1.22 times the nearest one's distance if that is more.", "known_errors": "The energy of slip hasn't been checked against measurements. Cells half as long again moved six curves' tops by 0.3% on average. A search on a wider grid, with about four times the points, found no lower unbroken path for any of 20 curves drawn at random.", "geometry_r2SCAN": {"vector_in_the_printed_cells_ang": [0.0, 5.809, 0.0], "its_length_ang": 5.809, "gap_between_the_atomic_planes_ang": 1.825}, "straight_path": {"highest_energy_mJ_per_m2": {"r2SCAN": 1535, "HSE06": 1401, "PBEsol": 1433, "LDA": 1639}, "agreement": "The methods agree on the sign. They span 238, or 16% of their mean size.", "its_share_of_the_vector": 0.72, "steepest_slope_r2SCAN_GPa": 22.18, "curve_r2SCAN": {"share_of_the_vector": [0.062, 0.125, 0.188, 0.25, 0.312, 0.375, 0.438, 0.5, 0.562, 0.625, 0.688, 0.72, 0.75, 0.812, 0.875, 0.938], "energy_mJ_per_m2": [324, 1076, 1411, 1476, 1452, 1263, 796, 605, 920, 1387, 1524, 1535, 1526, 1423, 955, 290], "restoring_stress_GPa": [17.34, 18.21, 3.67, 0.47, -2.07, -10.0, -11.62, 2.03, 13.79, 8.15, 1.24, -0.01, -1.04, -5.74, -19.25, -14.83], "expansion_along_the_normal_ang": [0.02, 0.25, 0.8, 0.99, 0.86, 0.39, 0.08, 0.03, 0.13, 0.53, 1.0, 1.08, 1.06, 0.74, 0.24, 0.08], "gap_on_the_mesh_eV": [3.15, 2.82, 2.57, 2.59, 2.53, 2.39, 2.56, 2.76, 2.73, 2.6, 2.71, 2.72, 2.73, 2.75, 2.94, 3.18], "shortest_distance_across_the_plane_ang": ["O–Ga 2.08", "O–Ga 2.43", "O–O 3.05", "O–O 3.23", "O–O 3.10", "O–Ga 2.56", "Ga–O 2.17", "Ga–O 2.10", "Ga–O 2.20", "Ga–O 2.68", "O–O 3.25", "O–O 3.30", "O–O 3.28", "Ga–O 2.92", "O–Ga 2.25", "Ga–O 2.05"]}, "at_the_highest_point_r2SCAN": {"on_the_coarser_mesh_mJ_per_m2": 1535, "nearest_inequivalent_atoms": [{"element": "O", "height_ang": -3.61, "neighbours_ang": "2 Ga at 1.833, 1 Ga at 1.895", "bader_charge_e": -1.33}, {"element": "O", "height_ang": -3.44, "neighbours_ang": "2 Ga at 1.855, 1 Ga at 1.949", "bader_charge_e": -1.33}, {"element": "Ga", "height_ang": -2.38, "neighbours_ang": "1 O at 1.840, 1 O at 1.848, 2 O at 1.855", "bader_charge_e": 1.95}, {"element": "Ga", "height_ang": -1.72, "neighbours_ang": "1 O at 1.895, 2 O at 1.957, 2 O at 2.087", "bader_charge_e": 1.96}, {"element": "O", "height_ang": -1.47, "neighbours_ang": "1 Ga at 1.848, 2 Ga at 1.957", "bader_charge_e": -1.3}, {"element": "O", "height_ang": -1.45, "neighbours_ang": "1 Ga at 1.840, 2 Ga at 2.087", "bader_charge_e": -1.29}], "cell_ang": [[3.04, 0.0, 0.0], [0.0, 5.809, 0.0], [0.0, -1.667, 24.882]], "atoms_ang": ["O 1.520 1.580 0.374", "O 1.520 4.193 0.481", "Ga 0.000 2.984 0.550", "Ga 1.520 -0.006 1.358", "O 0.000 0.037 2.390", "O 0.000 2.848 2.484", "Ga 1.520 2.890 3.518", "Ga 0.000 -0.100 4.321", "O 1.520 4.500 4.396", "O 1.520 1.304 4.502", "O 0.000 0.118 6.318", "O 0.000 2.731 6.416", "Ga 1.520 1.522 6.516", "Ga 0.000 4.341 7.271", "O 1.520 4.384 8.295", "O 1.520 1.385 8.460", "Ga 0.000 1.428 9.522", "Ga 1.520 4.247 10.185", "O 0.000 3.038 10.429", "O 0.000 -0.158 10.456", "O 1.520 2.838 13.350", "O 1.520 -0.358 13.377", "Ga 0.000 4.242 13.621", "Ga 1.520 1.252 14.284", "O 0.000 1.295 15.346", "O 0.000 4.106 15.510", "Ga 1.520 4.148 16.534", "Ga 0.000 1.158 17.290", "O 1.520 -0.051 17.390", "O 1.520 2.562 17.488", "O 0.000 1.376 19.304", "O 0.000 3.989 19.410", "Ga 1.520 2.780 19.484", "Ga 0.000 -0.210 20.287", "O 1.520 -0.168 21.322", "O 1.520 2.643 21.415", "Ga 0.000 2.686 22.448", "Ga 1.520 -0.304 23.255", "O 0.000 -1.513 23.324", "O 0.000 1.100 23.432"]}}, "perfect_crystal_r2SCAN": {"space_group": "C2/m (12)", "unstrained_cell_to_which_the_indices_refer": {"a_ang": 12.257, "b_ang": 3.04, "c_ang": 5.809, "alpha": 90.0, "beta": 103.805, "gamma": 90.0}, "bulk_modulus_at_fixed_shape_and_sites_GPa": 212, "unstrained_gap_eV": 3.02, "atoms": [{"element": "O", "neighbours_ang": "1 Ga at 1.867, 1 Ga at 2.011, 2 Ga at 2.076", "bader_charge_e": -1.33}, {"element": "O", "neighbours_ang": "1 Ga at 1.834, 2 Ga at 1.943", "bader_charge_e": -1.33}, {"element": "Ga", "neighbours_ang": "3 O at 1.942, 1 O at 2.011, 2 O at 2.076", "bader_charge_e": 2.03}, {"element": "Ga", "neighbours_ang": "3 O at 1.837, 1 O at 1.867", "bader_charge_e": 1.96}, {"element": "O", "neighbours_ang": "2 Ga at 1.838, 1 Ga at 1.939", "bader_charge_e": -1.33}]}, "run_times": ["r²SCAN relaxation of the perfect crystal, in the DFT code (10 atoms): 95 s on 8 vCPUs (AMD EPYC).", "a search of paths of slip on the learned potential PET-MAD (20 atoms): 147 s on 16 vCPUs (AMD EPYC).", "r²SCAN single points of the perfect crystal, in the DFT code (40 atoms): 239 s on 8 vCPUs (Intel Xeon).", "r²SCAN relaxations and single points along a slip, in the DFT code, 17 runs (40 atoms): 84 to 556 s each on 16 vCPUs (AMD EPYC, Intel Xeon, Intel Xeon 6975P-C, Intel Xeon Platinum 8259CL, Intel Xeon Platinum 8488C).", "HSE06 single points on r²SCAN's structures, in the DFT code (40 atoms): 435 s on 16 vCPUs (Intel Xeon).", "PBEsol search for the perfect crystal's volume, in the DFT code (10 atoms): 136 s on 8 vCPUs (Intel Xeon).", "PBEsol single points on r²SCAN's structures, in the DFT code (40 atoms): 183 s on 16 vCPUs (Intel Xeon).", "LDA search for the perfect crystal's volume, in the DFT code (10 atoms): 134 s on 8 vCPUs (Intel Xeon).", "LDA single points on r²SCAN's structures, in the DFT code (40 atoms): 158 s on 16 vCPUs (Intel Xeon)."]}